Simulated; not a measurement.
{"formula": "Fr2SnSeS2", "space_group": "C2/m", "property": "orbital make-up of the electronic states", "method": {"name": "r²SCAN+rVV10, with Löwdin's projections of the states", "program": "our DFT code", "known_error": "In our tests on 61 crystals, our DFT code and VASP agreed within 0.05 eV on a centre and 1 point on a share nine times in ten, but another choice of orbitals often changes a share by 10 to 60% of itself, and typically moves a centre by 0.1 eV, or by 0.3 for an early metal's d and 0.7 for a metal's p."}, "notes": ["Our DFT code projects the states on free atoms' orbitals, made orthogonal by Löwdin's method, and our own script averages over energy, so counts and shares are approximate.", "A shell's centre is the mean energy of the middle 80% of its filled states, over all its element's atoms, and its marks are the means around their 10% and 90% points. Its count includes its share of the bonds, so a formally empty shell has one too.", "Energies are from the valence-band top, and states are counted down to −17 eV. A shell may have gaps between its marks, so its centre is a mean and needn't be a level. Weight in a distant band can pull a mark far out, and the centre too.", "The shares of the highest filled and the lowest empty state are means over any states that are degenerate with them. Those within 0.3 eV can differ, since a flatter band nearby can outweigh that state.", "These states are calculated without spin–orbit coupling, which would split Se 4p and Sn 5p.", "The remaining notes are on the crystal's structure and ground state.", "Nearly all the compounds of Fr from which the hull is built are copies of like elements' compounds, so a missing competing phase is likelier than usual.", "The gap in r²SCAN+rVV10 is typically 20 to 30% too narrow, by our tests."], "caution": "Some of these results are doubtful; see the notes after them.", "values": {"filled_shells": {"Sn 5s": {"electrons_per_atom": 1.2, "centre_eV": -7.76, "lower_mark_eV": -13.1, "upper_mark_eV": -5.4}, "Sn 5p": {"electrons_per_atom": 2.0, "centre_eV": null, "lower_mark_eV": null, "upper_mark_eV": -1.9}, "Se 4p": {"electrons_per_atom": 4.9, "centre_eV": -0.77, "lower_mark_eV": -3.4, "upper_mark_eV": -0.1}, "S 3p": {"electrons_per_atom": 4.9, "centre_eV": -1.51, "lower_mark_eV": -4.5, "upper_mark_eV": -0.4}}, "shares_within_0.3_eV_of_the_valence_band_top_percent": {"Se 4p": 74, "S 3p": 21, "Sn 5p": 1, "the rest": 5}, "shares_within_0.3_eV_of_the_conduction_band_bottom_percent": {"S 3p": 20, "Sn 5s": 20, "Se 4p": 15, "Sn 5p": 1, "the rest": 44}, "shares_of_the_highest_filled_state_percent": {"Se 4p": 89, "S 3p": 6, "Sn 5p": 1, "the rest": 4}, "shares_of_the_lowest_empty_state_percent": {"Sn 5s": 17, "S 3p": 16, "Se 4p": 12, "the rest": 55}}, "structure": {"cell": {"a": 14.422, "b": 7.433, "c": 10.44, "beta": 124.84}, "sites": [["Fr", "4i", 0.0762, 0, 0.3577], ["Fr", "4i", 0.2914, 0, 0.169], ["Sn", "4i", 0.382, 0, 0.8133], ["Se", "4i", 0.393, 0, 0.5862], ["S", "4g", 0, 0.2562, 0], ["S", "4i", 0.204, 0, 0.7706]], "relaxed_in": "r²SCAN+rVV10", "starting_structure": "a guess, made by putting other elements into another crystal's structure, with its cell estimated from like compounds, by learned potentials and a fit to DFT's volumes"}, "ground_state": {"method": "r²SCAN+rVV10", "program": "our DFT code", "energy_above_hull_meV_per_atom": 0, "magnetic_order": "none"}, "notes_on_the_results": {"notes": ["Part of Sn 5p lies far down, among the s bands, which pull its lower mark down to −11.8 eV, and can pull its centre too, which comes out at −5.03 eV, so neither is given as a value.", "The rest of the states lies in shells that aren't named, such as most elements' outer s, or in no orbital, as between the atoms. At the conduction-band bottom it is so large that the named shells are a poor description. Most metals' empty p shells aren't projected on, so their neighbours' counts and shares take in part of that weight."]}, "run_times": {"this_property": ["Our DFT code, r²SCAN+rVV10 single point with density of states (12 atoms, 4×4×4 k-mesh, 9×9×9 k-mesh for the density of states): 37 s on 16 vCPUs (AMD EPYC)."]}}